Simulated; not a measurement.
{"formula": "Zr5Ir2In4", "space_group": "Pbam", "property": "Bader charges", "method": {"name": "r²SCAN, with Bader's analysis of the density", "program": "our DFT code", "known_error": "In our tests on over 100 crystals, our DFT code's and VASP's mean charges of an element differed by 0.01 e in the median, and by about 0.3 e at most, in perchlorates, where our DFT code's match a calculation with all the electrons."}, "notes": ["Sites are numbered by element in the order of the structure's list, and are given only where an element's atoms differ by 0.05 e or more.", "A Bader charge is not an oxidation state: in a salt it's usually smaller, and in an alloy it also counts how the atoms share the space.", "Our own script averages the atoms' charges, and gives any maximum of the density on a bond between two like atoms of a non-metal or metalloid to those atoms.", "Electrons between the atoms, as in an electride, count as an atom's unless the density has a maximum there.", "The values leave out spin–orbit coupling."], "structure": {"cell": {"a": 7.637, "b": 17.509, "c": 3.412}, "sites": [["Zr", "2a", 0, 0, 0], ["Zr", "4g", 0.1373, 0.4192, 0], ["Zr", "4g", 0.2402, 0.7225, 0], ["Ir", "4h", 0.0509, 0.307, 0.5], ["In", "4h", 0.0602, 0.851, 0.5], ["In", "4h", 0.1995, 0.5669, 0.5]], "relaxed_in": "r²SCAN", "starting_structure": "a guess, made by putting other elements into another crystal's structure, and relaxing or resizing it with learned potentials"}, "values": {"mean_charges_e": {"Zr": 1.33, "Ir": -2.06, "In": -0.63}, "charges_of_unlike_sites_e": {"Zr1": 0.8, "Zr2": 1.29, "Zr3": 1.63, "In1": -0.5, "In2": -0.76}, "mean_basin_volumes_Å3": {"Zr": 16.0, "Ir": 25.0, "In": 24.5}}, "ground_state": {"method": "r²SCAN", "program": "our DFT code", "energy_above_hull_meV_per_atom": 0, "magnetic_order": "none"}, "run_times": {"this_property": ["Our DFT code, r²SCAN single point with Bader charges (22 atoms, 200 k-points): 37 s on 16 vCPUs (AMD EPYC)."]}}